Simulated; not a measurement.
{"film": "amorphous In–Ga–Zn oxide (In:Ga:Zn = 4:1:1)", "defect": "one F in place of an O", "series": "F atoms in place of O in amorphous In–Ga–Zn oxide (In:Ga:Zn = 4:1:1), from site to site", "method": "Plane-wave PAW DFT in our DFT code, at the one k-point (¼, ¼, ¼) and at the film's own fixed lattice. r²SCAN found the structures, with the middle of a smooth cutoff at 330 eV in the searches and then at 540 eV. HSE06, DD-PBE0 and HISS are single points at those structures, at 510 eV. DD-PBE0 has 1/ε∞ = 0.257 of exact exchange, by the film's calculated ε∞, and HISS is a double range-separated hybrid. An even number of electrons was relaxed without spin, and then tested for a lower magnetic state in r²SCAN, but not in the hybrids. \"HSE06, relaxed\" is no single point, but has each structure converged again in HSE06. At each charge DFT relaxed starting structures about the site. Where a first round of those gave a form of the wanted sort, with an even number of electrons, a learned potential proposed more. The lowest form of that sort was taken, which needn't be the lowest in the cell. Where hops were searched, it then settled, step by step, into any lower minimum that it reaches with its charge kept, either over less than 0.2 eV or, if that minimum is no hop away, by a way no higher than its lowest hop. The film wasn't annealed about it. At +1 it's the ion F⁻ at the chosen O's site, or within 2.5 Å of it. At −1, r²SCAN searched for a form that traps two further electrons on metals, of which one lies within 4.2 Å of that site or of the ion. Where there is none, or the level (+1/−1) lies over the conduction edge, it's a shallow donor as far as this search shows, and any such trap is at most metastable. Its starts had the ion at or beside its site, so that form and level are for an ion that has had no time to diffuse away. Parting into a neutral vacancy and a distant ion is often lower, and is estimated apart, where both were calculated. That adds the vacancy's formation energy to that of the added ion that is its cell's lowest in r²SCAN, with no interaction or barrier. Charge 0 wasn't searched, since all three traps of one electron that we tested gave it to the band in a larger cell. A hop moves the defect by over 1.5 Å, or changes which anions are bonded to each other. It keeps its charge all the way, and in r²SCAN has a barrier back of at least 0.15 eV. Ways on which the charge leaves for a band weren't aimed at, and don't count. A move of under 2.5 Å counts only if the ion both loses a metal and gains one. Changing places with an O was hardly searched. A hop may only cross the void that it's in, and leaving that can take several times as much, so the lowest doesn't show how mobile it is. Its hops were aimed at places between the film's atoms. Most leave its own site vacant, though an O may move in. Those by way of a second vacancy, which may be far lower, weren't searched. A hop's barrier is r²SCAN's highest saddle over the start, with no zero-point energy or correction for images. Where it has several, those within 0.1 eV of that one were tested too, and some lower ones, as where its prefactor is large. Its rate adds the waiting time over any of them that lengthens the wait by a quarter or more in some method. An untested one may still be the slowest. A rate is along that one way, and counts no time in any minimum but the start. A hop's end may fall further. A single hop may be undone, so these aren't the activation energies of diffusion. Climbing-image nudged elastic bands (NEBs) ran towards the likeliest neighbouring minima. A saddle was sought at each hump, and any that converged was relaxed down both sides, until saddles, or NEBs with no hump, joined the two ends, or a few rounds had run. The lowest hops found are given, with each sort of end in turn. Rates are from harmonic transition-state theory with quantum modes and no thermal expansion, times Skodje and Truhlar's tunnelling factor for a parabolic barrier. A prefactor is one saddle's rate divided by exp(−barrier/kT), so it includes the zero-point energy, which the barrier leaves out. Every method's rate has r²SCAN's prefactor, in which any other mode within 15 cm⁻¹ of zero counts as 15. The modes are the whole cell's, at the lower cutoff. Structures and charges are r²SCAN's. A way that was still unjoined after a few rounds of NEBs was dropped, unless those put it under every joined hop, in which case more were run. In, Ga and Zn count as bonded to O, F or N within 2.65, 2.35 and 2.5 Å, and to Cl within 0.35 more. Two anions are bonded within 2.1 Å, or 2.3 with Cl. A metal's count of O leaves out an added O₂. Its bond to O is broken or made if it passes that length by 0.15 Å on both sides.", "film's_making": "The film is modelled by 7 cubic, periodic and stoichiometric cells of 174 atoms, with no surface and no hydrogen of their own. A learned potential cooled each from a melt, at 10 K/ps from 1,900 to 700 K, at no pressure. 1 more of this film's cells was dropped for beginning to crystallise. r²SCAN relaxed the cells to zero pressure, though a cube keeps a shear stress of about 1 GPa, and aged them: it put a vacancy (neutral, and +2) or a proton at each O, or a hydride beside each metal atom, relaxed, undid that and relaxed again, and kept any form that was over 0.04 eV lower with no O–O or metal–metal bond. A wider search can still find lower ones. A sputtered or ALD film isn't made so, and its structure may differ.", "known_errors": "At 14 sites of seven such defects in two compositions, r²SCAN's search was repeated with about twice the starts and paths. Two, of F and Cl in an O's place, found lower starts and hadn't ended. Of the others' 14 lowest barriers, eight stayed within 0.05 eV, and six fell, by 3 to 23%, so a lower hop is often missed. Converged again in cells four times as large, in r²SCAN at the lower cutoff, 13 barriers moved by 0.06 eV (root mean square; 4% of their mean), and one of them by about 20%. Another, which moves 26 atoms, didn't converge there. At the same structures, 94 r²SCAN barriers, none of them O₂'s, differed in VASP by 0.05 eV (root mean square; 4% of their mean), and the oxide ion's by 9%. Against the RPA at the same structures, 131 barriers of F, Cl, N₂ and the oxide ion differed by 8% in r²SCAN, 4% in HSE06, 5% in DD-PBE0 and 14% in HISS (root mean squares, over their mean of 1.3 eV). These defects' prefactors weren't tested, and nor was the harmonic approximation.", "lab_check": "We know of no measured barrier or rate that is surely this defect's, so these values are unchecked.", "cell": {"atoms": "In48 Ga12 Zn12 O102", "side_Å": 13.24, "film's_density_g/cm³": 6.37}, "site": "cell 7, site 106 (In3), an O that was chosen at random, apart from its cell's others", "charges": [{"charge": "+1", "start": {"it_is": "a fluoride ion", "its_anions": [{"atom": "F", "its_metals_(and_how_many_O_each_has)": "In at 2.24 Å (5 O), In at 2.32 Å (5 O), In at 2.33 Å (5 O)", "Bader_charge_e": -0.8}]}, "search": "18 relaxations at neighbouring places, 20 NEBs and 14 saddles, some of which may be the same", "hops": [{"hop": "F moves to another place", "its_move_Å": 3.59, "its_metals": {"kept": "In", "lost": "In2", "gained": "In3"}, "from_its_site_at_the_start_and_the_end_Å": [0.2, 3.7], "an_O_ends_within_1_Å_of_where_it_was": false, "saddles_on_the_way": 3, "film's_change": {"furthest_move": "F by 3.59 Å", "move_over_0.5_Å": "1 F and 2 O", "bonds_broken": "1 In–O", "bonds_made": "2 In–O and 1 Ga–O"}, "saddle": {"its_unstable_mode_moves_most": "F", "its_anions": [{"atom": "F", "its_metals_(and_how_many_O_each_has)": "In at 2.08 Å (4 O), In at 2.56 Å (6 O)", "Bader_charge_e": -0.8}], "atoms_within_3.5_Å_of_the_moving_F_xyz": "F 0.00 0.00 0.00; In 1.79 -0.72 -0.78; O -2.02 0.82 1.10; In -1.52 -1.26 1.62; O -0.12 -2.54 0.65; O 1.87 1.25 -1.41; In -2.61 0.39 -0.92; In -0.68 1.74 2.37; O 1.07 -2.23 -2.11; O -0.58 -0.22 3.21; O -2.89 -1.53 -0.04; O -1.78 2.15 -1.82", "imaginary_wavenumber_cm⁻¹": 132}, "end": {"it_is": "a fluoride ion", "its_anions": [{"atom": "F", "its_metals_(and_how_many_O_each_has)": "In at 2.13 Å (5 O), In at 2.43 Å (5 O), In at 2.61 Å (6 O), In at 2.64 Å (5 O)", "Bader_charge_e": -0.81}]}, "end_over_the_start_eV": {"r²SCAN": 1.44, "HSE06": 1.54, "DD-PBE0": 1.55, "HISS": 1.69}, "barrier_eV": {"r²SCAN": 2.54, "HSE06": 2.44, "DD-PBE0": 2.44, "HISS": 2.42, "HSE06, relaxed": 2.45}, "barrier's_range_across_methods": {"eV": 0.12, "percent_of_their_mean": 5}, "zero-point_change_eV": 0.05, "rates": {"100 °C": {"prefactor_THz": 0.79, "log10_of_the_rate_per_second": {"r²SCAN": -22.4, "HSE06": -21.0, "DD-PBE0": -21.0, "HISS": -20.8, "HSE06, relaxed": -21.2}, "range_in_decades": 1.6}, "250 °C": {"prefactor_THz": 1.0, "log10_of_the_rate_per_second": {"r²SCAN": -12.5, "HSE06": -11.5, "DD-PBE0": -11.5, "HISS": -11.3, "HSE06, relaxed": -11.6}, "range_in_decades": 1.1}, "400 °C": {"prefactor_THz": 1.1, "log10_of_the_rate_per_second": {"r²SCAN": -7.0, "HSE06": -6.2, "DD-PBE0": -6.2, "HISS": -6.1, "HSE06, relaxed": -6.3}, "range_in_decades": 0.9}}, "notes": ["At the end, relaxing in HSE06 led to another structure, with a move of 0.6 Å, so that has no value."]}], "barriers_of_the_other_hops_that_were_found,_in_r²SCAN_at_the_lower_cutoff_eV": [2.61, 3.13, 3.22]}], "note_on_the_runs": "A run of rough relaxations has up to four, with the time of all and the steps of the longest.", "run_times": ["rough r²SCAN relaxations of a search, in our DFT code, 5 runs (174 atoms): 365 to 1,281 s each on 4 vCPUs (AMD EPYC, Intel Xeon).", "rough r²SCAN bands, with their saddles and descents, in our DFT code, 20 runs (174 atoms): 443 to 5,206 s each on 4 vCPUs (AMD EPYC, Intel Xeon).", "r²SCAN saddle search and single point, in our DFT code (174 atoms): 374 s on 8 vCPUs (AMD EPYC).", "single points in HSE06, DD-PBE0, HISS, with the search for lower states, in our DFT code, 2 runs (174 atoms): 40 to 45 s each on one H100.", "HSE06 saddle search and single point, in our DFT code (174 atoms): 34 s on one H100.", "r²SCAN relaxation and single point, in our DFT code (174 atoms): 230 s on 8 vCPUs (Intel Xeon).", "HSE06 relaxation and single point, in our DFT code (174 atoms): 28 s on one H100.", "the whole cell's rough r²SCAN force constants, by finite differences, in our DFT code, 2 runs (174 atoms): 229 to 242 s each on one H100."]}